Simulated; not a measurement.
{"formula": "Ba2Fe2Ge2N", "space_group": "C2/m", "property": "altermagnetism and spin splitting", "method": {"name": "r²SCAN", "program": "dft", "known_error": "Its classing of a given order agreed with a second analysis for all 137 antiferromagnets in our tests, so it is as sure as the calculated order and structure."}, "notes": ["The remaining notes are on the crystal's structure and ground state.", "r²SCAN can give a metal moments that are too large, or that the real one lacks, and can choose the wrong order."], "structure": {"cell": {"a": 11.762, "b": 4.239, "c": 7.626, "beta": 124.5}, "sites": [["Ba", "4i", 0.4481, 0, 0.6988], ["Fe", "4i", 0.1741, 0, 0.0688], ["Ge", "4i", 0.202, 0, 0.7776], ["N", "2a", 0, 0, 0]], "relaxed_in": "r²SCAN", "starting_structure": "a guess, made by putting other elements into a structure that a learned potential had relaxed, and scaling its cell"}, "values": {"is_altermagnet": false, "largest_spin_moment_within_a_sphere_μB": 2.41}, "ground_state": {"method": "r²SCAN", "program": "dft", "energy_above_hull_meV_per_atom": 7, "magnetic_order": "antiferromagnetic"}, "notes_on_the_results": {"notes": ["In the calculated order, spins are opposed in all of the Fe–Fe pairs at 3.30 Å and in all at 3.61 Å. The real crystal's pattern can be another.", "It isn't an altermagnet, since a translation takes one spin's atoms to the other's, which makes the two spins' bands the same at every k-point. None of the orders that were searched is one."]}}